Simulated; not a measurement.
{"material": "F-43m YPtSb(100) on I4₁/a HfGeO₄(001)", "family": "junctions of semiconductors and insulators", "design": {"substrate": "HfGeO4", "film": "YPtSb", "fit": 1}, "method": "One abrupt interface between two stoichiometric slabs in vacuum, at 0 K, with the film strained to the substrate. Indices are on the axes of each space group's standard setting. Each crystal was relaxed beforehand in r²SCAN+rVV10 in VASP. The learned potential PET-MAD ranked its faces and endings, and with D3 chose the arrangement, and but for magnetic metals and some other magnets set the film's thinning and inner displacements and each slab's far face, which DFT holds as they are. r²SCAN+rVV10 in our DFT code (PAW, 480 eV, dipole correction) relaxed up to 6 Å on each side of the interface, and the same atoms of each slab alone, for up to three pairs of endings. The values are those of the pair with the highest work of separation less the cost of its two cuts, which is the potential's less what the bare slabs gain in DFT. Band edges are those of the unstrained bulk crystals in HSE06, plus any spin–orbit shift from r²SCAN in VASP, lined up by the atoms' potentials in each slab's middle, and followed to the interface along any field there.", "check_against_measurements": {"summary": "The valence offsets were compared with published measurements on 103 pairs, whatever face was measured, and the conduction offsets on 40, many of them derived from measured gaps. They were 0.91 and 0.93 eV off (root mean square). Half of the valence offsets were within 0.38 eV, but 19 missed by over 1 eV, and the worst by 3.9 eV. Sorted afterwards, those with a face that is said to be made neutral by a partly filled plane, or with a warning of a field, did no better than predicting no change, and those with a gap of over 6 eV were about 1.2 eV off. The work and the dipole are unchecked. About a fifth of the library was added after this comparison: most of its magnets, ordered alloys and semimetals, every crystal of over 24 atoms, and those with Pr, Nd or a noble gas.", "properties": {"valence offset": {"bar": "missed, with a mean error in a change of 0.92 eV, against a bar of 0.35 and 1.76 for predicting no change", "least_change_taken_as_resolved": "0.95 eV"}, "conduction offset": {"bar": "missed, with a mean error in a change of 0.70 eV, against a bar of 0.35 and 1.42 for predicting no change", "least_change_taken_as_resolved": "0.95 eV"}}}, "known_limit": "Our DFT code often warns that a k-mesh, which is shifted off Γ, lacks the crystal's symmetry. For 107 bulk crystals with that warning, the HSE06 gaps were within 0.1 eV of VASP's. Its effect on the slabs is untested.", "warnings": ["Nothing tests how far the two crystals would react in time, or whether this interface could be grown. Other faces, endings or oxygen contents can give very different values."], "caution": "Some of these results are doubtful; see the notes after them.", "substrate": {"formula": "HfGeO4", "space_group": "I4_1/a", "lattice_lengths_A": [4.846, 4.846, 10.453], "face": "(001)", "cells_in_the_ending": 1, "outer_planes_before_relaxing": "O₂, HfGe at 0.9 Å, O₂ at 1.7 Å, O₂ at 2.6 Å", "on_the_relaxed_bare_face": "each element's outermost atom lies at a depth of 0.0 Å for O, 0.7 Å for Ge and 1.0 Å for Hf", "hse06_gap_eV": 6.24, "r2scan_rvv10_gap_without_spin_orbit_coupling_eV": 5.04, "spin_orbit_coupling_included": true, "bare_ionisation_energy_eV": 8.93, "bare_electron_affinity_eV": 2.69}, "film": {"formula": "YPtSb", "space_group": "F-43m", "lattice_lengths_A": [6.566, 6.566, 6.566], "face": "(100)", "cells_in_the_ending": 2, "outer_planes_before_relaxing": "Pt, Y₂Sb₂ at 1.6 Å", "on_the_relaxed_bare_face": "each element's outermost atom lies at a depth of 0.0 Å for Pt, 0.8 Å for Sb and 0.9 Å for Y", "note": "The lattice lengths are the unstrained crystal's, and the bare levels the strained film's.", "hse06_gap_eV": 0.64, "r2scan_rvv10_gap_without_spin_orbit_coupling_eV": 0.53, "spin_orbit_coupling_included": true, "bare_ionisation_energy_eV": 3.91, "bare_electron_affinity_eV": 3.26}, "fit": "2 cells of YPtSb(100) on 2 of HfGeO₄(001), with [001] along [110], in 47.0 Å² and 126 atoms; the film is strained by +4.4% and +4.4% in the plane and −3.1% along its normal", "values": {"valence_offset_eV": 5.27, "conduction_offset_eV": -0.33, "work_of_separation_J_per_m2": 1.21, "shortest_distance_across_A": 2.4, "interface_dipole_eV": 0.24, "alignment": "straddling (type I), with the lower conduction edge in YPtSb and the higher valence edge in YPtSb"}, "standard_errors": {}, "definitions": {"valence_offset_eV": "The film's valence edge less the substrate's.", "conduction_offset_eV": "The film's conduction edge less the substrate's.", "work_of_separation_J_per_m2": "The energy to part the interface into two relaxed slabs, with the film still strained.", "shortest_distance_across_A": "The shortest distance between an atom of the substrate and one of the film.", "interface_dipole_eV": "How far joining raises the film's levels against the substrate's, from where a common vacuum level puts them."}, "search": ["the learned potential PET-MAD, with D3's dispersion, relaxed 32 placings, and has a work of separation of 1.25 J/m² for this one", "HfGeO₄ ends, before relaxing and in one cell of its face, in O₂, HfGe at 0.9 Å, O₂ at 1.7 Å, O₂ at 2.6 Å", "YPtSb(100) is made neutral by a partly filled outer plane, and ends, before relaxing and in 2 cells of its face, in Pt, Y₂Sb₂ at 1.6 Å"], "other_endings": [], "bonding": "shortest distance across 2.40 Å (Y–O, the film's atom first); contacts within 1.17 times their covalent radii and 0.7 Å of both atoms' shortest: Y–O 8.5 per nm² at 2.40–2.52 Å, Pt–Hf 2.1 per nm² at 2.64 Å", "structure": {"cell_A": [[4.846, 4.846, 0.0], [-4.846, 4.846, 0.0], [0.0, 0.0, 53.76]], "symbols": "O O Hf Ge O O O O Hf Ge O O O O Hf Ge O O O O Hf Ge O O O O Hf Ge O O O O Hf Ge O O O O Hf Ge O O O O Hf Ge O O O O Hf Ge O O O O Hf Ge O O O O Hf Ge O O O O Hf Ge O O O O Hf Ge O O O O Hf Ge O O Pt Y Sb Y Sb Pt Pt Y Sb Y Sb Pt Pt Y Sb Y Sb Pt Pt Y Sb Y Sb Pt Pt Y Sb Y Sb Pt Pt Y Sb Y Sb Pt Pt Y Sb Y Sb Pt", "substrate_atoms": 84, "positions_from_the_learned_potential_A": [[-1.05, 8.45, 7.01], [1.05, 1.24, 7.01], [-2.42, 7.27, 7.98], [0.0, 9.69, 7.73], [-1.24, 5.72, 8.68], [1.24, 3.97, 8.68], [1.32, 1.58, 9.7], [-1.32, 8.11, 9.7], [-2.42, 4.84, 10.51], [-0.0, 2.42, 10.51], [0.84, 3.73, 11.36], [-0.84, 5.96, 11.37], [-3.26, 5.97, 12.28], [3.26, 3.72, 12.28], [0.0, 0.0, 13.14], [-2.42, 7.27, 13.14], [1.12, 3.26, 14.01], [-1.12, 6.43, 14.01], [3.72, 4.01, 14.89], [-3.72, 5.68, 14.89], [-0.0, 2.42, 15.76], [-2.42, 4.85, 15.76], [-1.58, 6.15, 16.62], [1.58, 3.54, 16.62], [-0.84, 8.39, 17.51], [0.84, 1.3, 17.51], [-2.42, 7.27, 18.37], [0.0, 0.0, 18.37], [-1.29, 5.68, 19.27], [1.29, 4.01, 19.27], [1.32, 1.58, 20.17], [-1.32, 8.11, 20.17], [-2.43, 4.85, 20.98], [-0.01, 2.41, 20.96], [0.84, 3.7, 21.85], [-0.84, 5.99, 21.85], [-3.26, 5.96, 22.9], [3.26, 3.74, 22.9], [0.0, 9.69, 23.62], [2.42, 2.42, 23.74], [1.08, 3.33, 24.52], [-1.08, 6.37, 24.52], [-1.05, 3.6, 7.01], [1.05, 6.09, 7.01], [2.42, 7.27, 7.98], [0.0, 4.84, 7.73], [3.6, 5.72, 8.68], [-3.6, 3.97, 8.68], [1.32, 6.42, 9.7], [-1.32, 3.27, 9.7], [2.42, 4.84, 10.51], [-0.0, 7.27, 10.51], [0.84, 8.58, 11.36], [-0.84, 1.12, 11.37], [1.58, 5.97, 12.28], [-1.58, 3.72, 12.28], [0.0, 4.85, 13.14], [-2.42, 2.42, 13.14], [1.12, 8.11, 14.01], [-1.12, 1.58, 14.01], [-1.12, 4.01, 14.89], [1.12, 5.68, 14.89], [0.0, 7.27, 15.76], [2.42, 4.85, 15.76], [3.26, 6.15, 16.62], [-3.26, 3.54, 16.62], [-0.84, 3.54, 17.51], [0.84, 6.15, 17.51], [2.42, 7.27, 18.37], [0.0, 4.85, 18.37], [3.57, 5.69, 19.27], [-3.57, 4.0, 19.27], [1.32, 6.43, 20.16], [-1.32, 3.26, 20.16], [2.43, 4.84, 20.98], [0.01, 7.29, 20.96], [0.84, 8.57, 21.87], [-0.84, 1.13, 21.87], [1.61, 5.91, 22.8], [-1.61, 3.78, 22.8], [-0.0, 4.85, 23.48], [-2.42, 2.42, 23.62], [1.07, 7.98, 24.47], [-1.07, 1.72, 24.47], [2.41, 2.42, 46.75], [-0.14, 2.43, 45.76], [2.42, 4.9, 45.84], [0.12, 7.27, 45.76], [-2.43, 4.79, 45.84], [-0.01, 4.85, 44.23], [4.84, 4.85, 44.23], [-2.43, 4.84, 42.63], [-0.01, 7.27, 42.62], [2.42, 4.85, 42.63], [-0.01, 2.42, 42.62], [2.41, 2.42, 41.06], [2.41, 7.27, 41.06], [-0.01, 2.42, 39.47], [2.41, 4.84, 39.47], [-0.01, 7.27, 39.47], [-2.43, 4.84, 39.47], [-0.01, 4.84, 37.88], [4.84, 4.84, 37.88], [-2.43, 4.84, 36.29], [-0.01, 7.27, 36.29], [2.41, 4.84, 36.29], [-0.01, 2.42, 36.29], [2.41, 2.42, 34.7], [2.41, 7.27, 34.7], [-0.01, 2.42, 33.11], [2.41, 4.84, 33.11], [-0.01, 7.27, 33.11], [-2.43, 4.84, 33.11], [-0.01, 4.84, 31.52], [4.84, 4.84, 31.52], [-2.43, 4.87, 29.98], [0.0, 7.26, 29.88], [2.42, 4.82, 29.98], [-0.01, 2.43, 29.88], [2.42, 2.42, 28.27], [-2.43, 2.43, 28.37], [-0.03, 2.67, 26.49], [2.28, 4.9, 26.91], [0.04, 7.03, 26.48], [-2.29, 4.79, 26.9], [4.84, 4.84, 26.35]], "relaxed_positions_A": [[-1.05, 8.45, 7.01], [1.05, 1.24, 7.01], [-2.42, 7.27, 7.98], [0.0, 9.69, 7.73], [-1.24, 5.72, 8.68], [1.24, 3.97, 8.68], [1.32, 1.58, 9.7], [-1.32, 8.11, 9.7], [-2.42, 4.84, 10.51], [-0.0, 2.42, 10.51], [0.84, 3.73, 11.36], [-0.84, 5.96, 11.37], [-3.26, 5.97, 12.28], [3.26, 3.72, 12.28], [0.0, 0.0, 13.14], [-2.42, 7.27, 13.14], [1.12, 3.26, 14.01], [-1.12, 6.43, 14.01], [3.72, 4.01, 14.89], [-3.72, 5.68, 14.89], [0.0, 2.42, 15.76], [-2.42, 4.85, 15.76], [-1.58, 6.15, 16.62], [1.58, 3.54, 16.62], [-0.84, 8.39, 17.51], [0.84, 1.3, 17.51], [-2.42, 7.27, 18.37], [0.0, 0.0, 18.37], [-1.3, 5.69, 19.23], [1.3, 4.01, 19.23], [1.3, 1.58, 20.14], [-1.3, 8.11, 20.14], [-2.43, 4.85, 21.0], [-0.01, 2.42, 20.98], [0.84, 3.71, 21.83], [-0.84, 5.98, 21.83], [-3.27, 5.96, 22.84], [3.27, 3.73, 22.84], [-0.0, 9.69, 23.63], [2.42, 2.42, 23.69], [1.1, 3.31, 24.48], [-1.1, 6.39, 24.48], [-1.05, 3.6, 7.01], [1.05, 6.09, 7.01], [2.42, 7.27, 7.98], [0.0, 4.84, 7.73], [3.6, 5.72, 8.68], [-3.6, 3.97, 8.68], [1.32, 6.42, 9.7], [-1.32, 3.27, 9.7], [2.42, 4.84, 10.51], [-0.0, 7.27, 10.51], [0.84, 8.58, 11.36], [-0.84, 1.12, 11.37], [1.58, 5.97, 12.28], [-1.58, 3.72, 12.28], [0.0, 4.85, 13.14], [-2.42, 2.42, 13.14], [1.12, 8.11, 14.01], [-1.12, 1.58, 14.01], [-1.12, 4.01, 14.89], [1.12, 5.68, 14.89], [0.0, 7.27, 15.76], [2.42, 4.85, 15.76], [3.26, 6.15, 16.62], [-3.26, 3.54, 16.62], [-0.84, 3.54, 17.51], [0.84, 6.15, 17.51], [2.42, 7.27, 18.37], [0.0, 4.85, 18.37], [3.55, 5.69, 19.23], [-3.55, 4.0, 19.23], [1.31, 6.42, 20.13], [-1.31, 3.27, 20.13], [2.43, 4.84, 21.0], [0.01, 7.28, 20.98], [0.85, 8.56, 21.84], [-0.85, 1.13, 21.84], [1.6, 5.92, 22.78], [-1.6, 3.77, 22.78], [0.0, 4.85, 23.53], [-2.42, 2.42, 23.63], [1.07, 7.99, 24.44], [-1.07, 1.7, 24.44], [2.42, 2.42, 46.72], [-0.13, 2.43, 45.72], [2.42, 4.9, 45.8], [0.12, 7.27, 45.72], [-2.43, 4.79, 45.8], [-0.01, 4.85, 44.19], [4.84, 4.85, 44.19], [-2.42, 4.84, 42.59], [-0.0, 7.27, 42.59], [2.42, 4.85, 42.59], [-0.0, 2.42, 42.59], [2.42, 2.42, 41.02], [2.42, 7.27, 41.02], [-0.0, 2.42, 39.43], [2.42, 4.85, 39.43], [-0.0, 7.27, 39.43], [-2.43, 4.85, 39.43], [-0.0, 4.85, 37.84], [4.84, 4.85, 37.84], [-2.43, 4.85, 36.25], [-0.0, 7.27, 36.25], [2.42, 4.85, 36.25], [-0.0, 2.42, 36.25], [2.42, 2.42, 34.66], [2.42, 7.27, 34.66], [-0.0, 2.42, 33.07], [2.42, 4.85, 33.07], [-0.0, 7.27, 33.07], [-2.43, 4.85, 33.07], [-0.0, 4.85, 31.48], [4.84, 4.85, 31.48], [-2.42, 4.86, 29.94], [0.0, 7.27, 29.84], [2.42, 4.83, 29.94], [-0.01, 2.42, 29.84], [2.42, 2.42, 28.27], [-2.42, 2.42, 28.3], [-0.02, 2.69, 26.51], [2.3, 4.89, 26.85], [0.01, 7.0, 26.51], [-2.31, 4.8, 26.85], [4.84, 4.85, 26.26]], "largest_force_eV_per_A": 0.023}, "notes_on_the_results": {"warnings": ["In the slab of YPtSb, the elements' potentials have shifted from the bulk's by amounts that differ by 0.40 eV, and their mean places its edges.", "YPtSb's bare levels, and so the dipole, are those of its partly filled plane, and may be far from a real surface's. So may the line-up, where the crystals hardly bond."]}, "run_times": ["structure search with the learned potential PET-MAD and D3 (126 atoms): 331 s on 16 vCPUs (AMD EPYC).", "r²SCAN+rVV10 potentials and edges of a bulk crystal in our DFT code, 2 runs (3 to 12 atoms): 6 s each on 16 vCPUs (AMD EPYC).", "HSE06 band edges of a bulk crystal in our DFT code, 2 runs (3 to 12 atoms): 9 to 11 s each on 16 vCPUs (AMD EPYC).", "r²SCAN+rVV10 relaxation of a slab in our DFT code, 3 runs (42 to 126 atoms): 45 to 169 s each on 16 vCPUs (AMD EPYC, Intel Xeon).", "r²SCAN+rVV10 single point of a slab in our DFT code, 3 runs (42 to 126 atoms): 38 to 181 s each on 16 vCPUs (AMD EPYC, Intel Xeon)."]}